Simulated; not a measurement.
{"material": "I4₁/amd Zr₉S₂(110) on Pm-3m KTaO₃(110)", "family": "metals on semiconductors and insulators", "design": {"substrate": "KTaO3", "film": "Zr9S2", "fit": 1}, "method": "One abrupt interface between two stoichiometric slabs in vacuum, at 0 K, with the film strained to the substrate. Indices are on the axes of each space group's standard setting. Each crystal was relaxed beforehand in r²SCAN+rVV10 in VASP. The learned potential PET-MAD ranked its faces and endings, and with D3 chose the arrangement, and but for magnetic metals and some other magnets set the film's thinning and inner displacements and each slab's far face, which DFT holds as they are. r²SCAN+rVV10 in our DFT code (PAW, 480 eV, dipole correction) relaxed up to 6 Å on each side of the interface, and the same atoms of each slab alone, for up to three pairs of endings. The values are those of the pair with the highest work of separation less the cost of its two cuts, which is the potential's less what the bare slabs gain in DFT. Band edges are those of the unstrained bulk crystals in HSE06, plus any spin–orbit shift from r²SCAN in VASP, lined up by the atoms' potentials in each slab's middle, and followed to the interface along any field there.", "check_against_measurements": {"summary": "The barriers were compared with published measurements on 249 pairs, whatever face was measured and with a pair's two barriers related by its measured gap, and were 0.45 eV off for electrons and 0.53 for holes (root mean square), with the largest misses on wide gaps. Their differences between two substrates under one metal beat predicting none, though for electrons only narrowly without the gaps of over 5 eV, but those between two metals on one substrate didn't: they were 0.44 eV off against 0.38, though 70% of those measured at 0.2 eV or more had the right sign. The works were compared with those of 62 pairs, mostly from liquid drops on ceramics or glass and then raised by 28% (the median by which the solid metals' calculated surface energies exceed their liquids' measured surface tensions), and were 0.76 J/m² too high on average, most of all on nitrides, SiC and diamond, and their differences were worse than predicting none (1.04 against 0.54 J/m²). The dipole is unchecked. Where two metals' barriers were calculated to differ by 0.65 eV or more, the measured difference was typically a third of that, so a ranking of metals is the calculation's, and may not hold in real contacts. The 25 electron barriers that were calculated at 0.6 eV or less, with 1.5 eV or more for holes, were 0.5 eV too low on average. About a fifth of the library was added after this comparison: most of its magnets, ordered alloys and semimetals, every crystal of over 24 atoms, and those with Pr, Nd or a noble gas. Eleven electron barriers with those metals, seven of them Cr's, were then 0.77 eV off, or 0.43 without Cr on BN, which was 2.2 eV too low. Three more were stopped unfinished.", "properties": {"electron barrier": {"bar": "missed, with an error in a change of substrate of 0.63 eV, against a bar of 0.40 and 1.31 for predicting no change", "least_change_taken_as_resolved": "0.65 eV"}, "hole barrier": {"bar": "missed, with an error in a change of substrate of 0.80 eV, against a bar of 0.40 and 1.71 for predicting no change", "least_change_taken_as_resolved": "0.8 eV"}}, "failed": {"a barrier's change between two metals on one substrate": "an error of 0.44 eV, against a bar of 0.40 and 0.38 for predicting no change", "work of separation": "an error in a change of 1.04 J/m², against a bar of 0.45 and 0.54 for predicting no change"}}, "known_limit": "Against measurements of liquid metals on crystals with a gap, this method's works of separation did worse than predicting no change. They are those of ideal, clean faces, and can be many times the measured ones, above all on diamond, SiC and nitrides.", "warnings": ["Only those faces of Zr₉S₂ that have small cells were tried, so it may have one of lower energy.", "Nothing tests how far the two crystals would react in time, or whether this interface could be grown. Other faces, endings or oxygen contents can give very different values."], "caution": "Some of these results are doubtful; see the notes after them.", "substrate": {"formula": "KTaO3", "space_group": "Pm-3m", "lattice_lengths_A": [3.982, 3.982, 3.982], "face": "(110)", "cells_in_the_ending": 1, "outer_planes_before_relaxing": "O, KTaO at 1.4 Å, O₂ at 2.8 Å (the cut goes through a plane of O₂, and leaves it partly filled, with O)", "on_the_relaxed_bare_face": "each element's outermost atom lies at a depth of 0.0 Å for O, 0.7 Å for K and 1.4 Å for Ta", "hse06_gap_eV": 3.43, "r2scan_rvv10_gap_without_spin_orbit_coupling_eV": 2.63, "spin_orbit_coupling_included": true, "bare_ionisation_energy_eV": 7.59, "bare_electron_affinity_eV": 4.16}, "film": {"formula": "Zr9S2", "space_group": "I4_1/amd", "lattice_lengths_A": [9.785, 9.785, 19.189], "face": "(110)", "cells_in_the_ending": 1, "outer_planes_before_relaxing": "Zr₄, Zr₂ at 0.5 Å, Zr₂ at 0.9 Å, Zr₄ at 1.3 Å", "on_the_relaxed_bare_face": "each element's outermost atom lies at a depth of 0.0 Å for Zr and 2.1 Å for S", "note": "The lattice lengths are the unstrained crystal's, and the bare levels the strained film's.", "bare_work_function_eV": 3.57}, "fit": "1 cell of Zr₉S₂(110) on 6 of KTaO₃(110), with [1-1-1] along [2-21], in 134.5 Å² and 298 atoms; the film is strained by +1.7% and −0.3% in the plane and −0.5% along its normal", "values": {"electron_barrier_eV": -0.24, "hole_barrier_eV": 3.67, "work_of_separation_J_per_m2": 2.21, "shortest_distance_across_A": 2.07, "interface_dipole_eV": -0.35}, "standard_errors": {"electron_barrier_eV": 0.24, "hole_barrier_eV": 0.24, "interface_dipole_eV": 0.24}, "definitions": {"electron_barrier_eV": "The substrate's conduction edge less the Fermi level.", "hole_barrier_eV": "The Fermi level less the substrate's valence edge.", "work_of_separation_J_per_m2": "The energy to part the interface into two relaxed slabs, with the film still strained.", "shortest_distance_across_A": "The shortest distance between an atom of the substrate and one of the film.", "interface_dipole_eV": "How far joining raises the film's levels against the substrate's, from where a common vacuum level puts them.", "standard_errors": "Rough allowances for tied endings, a field in a slab, charge in r²SCAN's bands or a semimetal's gap on the k-mesh. They aren't statistical, and leave out the method's own error."}, "search": ["the learned potential PET-MAD, with D3's dispersion, relaxed 48 placings of 3 pairs of endings, and has a work of separation of 2.39 J/m² for this one", "KTaO₃ ends, before relaxing and in one cell of its face, in O, KTaO at 1.4 Å, O₂ at 2.8 Å (the cut goes through a plane of O₂, and leaves it partly filled, with O)", "Zr₉S₂ ends, before relaxing and in one cell of its face, in Zr₄, Zr₂ at 0.5 Å, Zr₂ at 0.9 Å, Zr₄ at 1.3 Å"], "other_endings": ["in the same DFT with Zr₉S₂ ending in Zr₂S, Zr₂S₂ at 0.5 Å, Zr₂S at 0.9 Å, Zr₄ at 1.6 Å, which ranks 0.26 J/m² behind: electron barrier −0.22 eV, hole barrier 3.65 eV, dipole −0.74 eV and work of separation 1.96 J/m², with a bare work function of 3.20 eV for Zr₉S₂ and Zr–O nearest across (its joined cell's furthest atom, of O, moved 2.93 Å; less sure, for charge in r²SCAN's own bands, a negative barrier and a rearranged joined cell)", "in the same DFT with Zr₉S₂ ending in Zr₂, Zr₄ at 0.8 Å, Zr₂S at 1.5 Å, Zr₂S₂ at 1.9 Å, which ranks 0.29 J/m² behind: electron barrier −0.25 eV, hole barrier 3.68 eV, dipole −0.38 eV and work of separation 1.89 J/m², with a bare work function of 3.53 eV for Zr₉S₂ and Zr–O nearest across (its joined cell's furthest atom, of Zr, moved 0.82 Å; less sure, for charge in r²SCAN's own bands and a negative barrier)"], "bonding": "shortest distance across 2.07 Å (Zr–O, the film's atom first); contacts within 1.17 times their covalent radii and 0.7 Å of both atoms' shortest: Zr–O 14.9 per nm² at 2.07–2.40 Å, Zr–Ta 1.5 per nm² at 2.83–2.85 Å", "structure": {"cell_A": [[3.982, 11.263, 0.0], [-11.946, 0.0, 0.0], [0.0, 0.0, 48.0]], "symbols": "O K Ta O O O K Ta O O O K Ta O O O K Ta O O O K Ta O O O K Ta O O O K Ta O O O K Ta O O O K Ta O O O K Ta O O O K Ta O O O K Ta O O O K Ta O O O K Ta O O O K Ta O O O K Ta O O O K Ta O O O K Ta O O O K Ta O O O K Ta O O O K Ta O O O K Ta O O O K Ta O O O K Ta O O O K Ta O O O K Ta O O O K Ta O O O K Ta O O O K Ta O O O K Ta O O O K Ta O O O K Ta O O O K Ta O O O K Ta O O O K Ta O O O K Ta O O O K Ta O O O K Ta O O O K Ta O O O K Ta O O O K Ta O O O K Ta O O Zr Zr S Zr Zr S S S Zr Zr Zr Zr Zr Zr Zr Zr Zr Zr Zr Zr Zr Zr Zr Zr S Zr Zr S S S Zr Zr Zr Zr Zr Zr Zr Zr Zr Zr Zr Zr Zr Zr Zr Zr S Zr Zr S S S Zr Zr Zr Zr Zr Zr Zr Zr Zr Zr Zr Zr Zr Zr Zr Zr S Zr Zr S S S Zr Zr Zr Zr Zr Zr Zr Zr Zr Zr Zr Zr Zr Zr", "substrate_atoms": 210, "positions_from_the_learned_potential_A": [[-5.97, 3.97, 7.41], [-3.98, 11.18, 8.18], [-5.98, 2.9, 8.85], [-7.96, 2.58, 8.77], [-5.97, 1.14, 9.96], [-5.98, 4.09, 10.25], [-7.97, 2.82, 11.59], [-5.97, 0.05, 11.54], [-3.98, 11.25, 11.57], [-5.97, 4.22, 12.95], [-5.97, 1.41, 12.95], [-7.96, 0.0, 14.36], [-5.97, 2.82, 14.36], [-7.96, 2.82, 14.36], [-5.97, 1.41, 15.77], [-5.97, 4.22, 15.77], [-7.96, 2.82, 17.18], [-5.97, 0.0, 17.18], [-7.96, 0.0, 17.18], [-5.97, 4.22, 18.58], [-5.97, 1.41, 18.58], [-7.96, 0.0, 19.99], [-5.97, 2.82, 19.99], [-7.96, 2.82, 19.99], [-5.97, 1.41, 21.48], [-5.96, 4.23, 21.44], [-7.94, 2.81, 22.77], [-1.99, 11.25, 22.82], [-3.97, 11.26, 22.85], [-5.99, 4.2, 24.28], [-5.98, 1.31, 24.37], [-4.0, 11.22, 25.58], [-5.91, 2.8, 25.58], [-7.96, 2.69, 25.64], [-6.24, 3.93, 27.21], [-5.97, 9.61, 7.41], [-7.97, 5.55, 8.18], [-5.98, 8.53, 8.85], [-7.96, 8.21, 8.77], [-5.97, 6.77, 9.96], [-5.98, 9.72, 10.25], [-7.97, 8.45, 11.59], [-5.97, 5.68, 11.54], [-7.96, 5.62, 11.57], [-5.97, 9.86, 12.95], [-5.97, 7.04, 12.95], [-7.96, 5.63, 14.36], [-5.97, 8.45, 14.36], [-7.96, 8.45, 14.36], [-5.97, 7.04, 15.77], [-5.97, 9.86, 15.77], [-7.96, 8.45, 17.18], [-5.97, 5.63, 17.18], [-7.96, 5.63, 17.18], [-5.97, 9.86, 18.58], [-5.97, 7.04, 18.58], [-7.96, 5.63, 19.99], [-5.97, 8.45, 19.99], [-7.96, 8.45, 19.99], [-5.96, 7.06, 21.46], [-5.97, 9.85, 21.41], [-7.97, 8.46, 22.77], [-5.97, 5.63, 22.76], [-7.95, 5.68, 22.84], [-5.95, 9.91, 24.22], [-5.95, 6.97, 24.35], [-7.88, 5.61, 25.57], [-5.96, 8.48, 25.5], [-7.96, 8.49, 25.51], [-6.0, 9.97, 27.06], [-1.99, 3.97, 7.41], [-0.0, 11.18, 8.18], [-2.0, 2.9, 8.85], [-3.98, 2.58, 8.77], [-1.99, 1.14, 9.96], [-1.99, 4.09, 10.25], [-3.98, 2.82, 11.59], [-1.99, 0.05, 11.54], [-0.0, 11.25, 11.57], [-1.99, 4.22, 12.95], [-1.99, 1.41, 12.95], [-3.98, 0.0, 14.36], [-1.99, 2.82, 14.36], [-3.98, 2.82, 14.36], [-1.99, 1.41, 15.77], [-1.99, 4.22, 15.77], [-3.98, 2.82, 17.18], [-1.99, 0.0, 17.18], [-3.98, 0.0, 17.18], [-1.99, 4.22, 18.58], [-1.99, 1.41, 18.58], [-3.98, 0.0, 19.99], [-1.99, 2.82, 19.99], [-3.98, 2.82, 19.99], [-2.01, 1.46, 21.47], [-1.99, 4.25, 21.48], [-3.95, 2.81, 22.83], [-2.0, 0.02, 22.81], [-3.99, 0.03, 22.88], [-2.0, 4.26, 24.33], [-1.97, 1.41, 24.4], [-0.03, 11.22, 25.66], [-2.01, 2.79, 25.78], [-4.01, 2.74, 25.73], [-2.29, 4.31, 27.16], [-1.99, 9.61, 7.41], [-3.98, 5.55, 8.18], [-2.0, 8.53, 8.85], [-3.98, 8.21, 8.77], [-1.99, 6.77, 9.96], [-1.99, 9.72, 10.25], [-3.98, 8.45, 11.59], [-1.99, 5.68, 11.54], [-3.98, 5.62, 11.57], [-1.99, 9.86, 12.95], [-1.99, 7.04, 12.95], [-3.98, 5.63, 14.36], [-1.99, 8.45, 14.36], [-3.98, 8.45, 14.36], [-1.99, 7.04, 15.77], [-1.99, 9.86, 15.77], [-3.98, 8.45, 17.18], [-1.99, 5.63, 17.18], [-3.98, 5.63, 17.18], [-1.99, 9.86, 18.58], [-1.99, 7.04, 18.58], [-3.98, 5.63, 19.99], [-1.99, 8.45, 19.99], [-3.98, 8.45, 19.99], [-2.0, 7.07, 21.5], [-1.98, 9.85, 21.48], [-3.93, 8.44, 22.84], [-1.99, 5.59, 22.86], [-3.99, 5.66, 22.89], [-1.94, 9.84, 24.43], [-1.95, 7.04, 24.53], [-4.08, 5.59, 25.58], [-1.96, 8.45, 25.81], [-4.0, 8.49, 25.76], [-2.31, 9.76, 27.46], [-9.95, 3.97, 7.41], [-7.97, 11.18, 8.18], [-9.96, 2.9, 8.85], [-0.0, 2.58, 8.77], [-9.95, 1.14, 9.96], [-9.96, 4.09, 10.25], [-0.0, 2.82, 11.59], [-9.96, 0.05, 11.54], [-7.96, 11.25, 11.57], [-9.96, 4.22, 12.95], [-9.96, 1.41, 12.95], [0.0, 0.0, 14.36], [-9.96, 2.82, 14.36], [0.0, 2.82, 14.36], [-9.96, 1.41, 15.77], [-9.96, 4.22, 15.77], [0.0, 2.82, 17.18], [-9.96, 0.0, 17.18], [0.0, 0.0, 17.18], [-9.96, 4.22, 18.58], [-9.96, 1.41, 18.58], [0.0, 0.0, 19.99], [-9.96, 2.82, 19.99], [0.0, 2.82, 19.99], [-9.94, 1.43, 21.43], [-9.96, 4.25, 21.42], [-0.04, 2.82, 22.83], [-5.97, 11.24, 22.74], [-0.01, 0.02, 22.82], [-9.93, 4.3, 24.2], [-9.98, 1.36, 24.26], [-11.88, 0.03, 25.49], [-9.9, 2.83, 25.42], [0.04, 2.94, 25.7], [-9.73, 4.3, 26.98], [1.99, 9.61, 7.41], [-0.0, 5.55, 8.18], [1.98, 8.53, 8.85], [-0.0, 8.21, 8.77], [1.99, 6.77, 9.96], [1.99, 9.72, 10.25], [-0.0, 8.45, 11.59], [1.99, 5.68, 11.54], [-0.0, 5.62, 11.57], [1.99, 9.86, 12.95], [1.99, 7.04, 12.95], [0.0, 5.63, 14.36], [1.99, 8.45, 14.36], [0.0, 8.45, 14.36], [1.99, 7.04, 15.77], [1.99, 9.86, 15.77], [0.0, 8.45, 17.18], [1.99, 5.63, 17.18], [0.0, 5.63, 17.18], [1.99, 9.86, 18.58], [1.99, 7.04, 18.58], [0.0, 5.63, 19.99], [1.99, 8.45, 19.99], [0.0, 8.45, 19.99], [1.99, 7.09, 21.45], [1.98, 9.89, 21.44], [-0.04, 8.45, 22.82], [1.97, 5.63, 22.75], [-0.0, 5.67, 22.87], [1.92, 9.9, 24.26], [1.93, 6.98, 24.34], [-0.01, 5.64, 25.77], [2.0, 8.43, 25.52], [0.05, 8.47, 26.09], [2.17, 9.94, 27.03], [-0.19, 5.96, 40.59], [-7.61, 8.54, 40.58], [-5.89, 1.62, 40.53], [-1.93, 8.45, 40.17], [-5.85, 6.05, 40.17], [-1.84, 4.04, 40.35], [-5.96, 10.46, 40.35], [2.07, 7.25, 40.03], [-3.5, 11.04, 39.79], [-4.3, 3.47, 39.79], [-1.68, 1.54, 39.16], [-10.1, 1.7, 39.16], [-9.55, 4.84, 38.98], [1.75, 9.66, 38.98], [-5.0, 8.41, 38.78], [-2.79, 6.1, 38.78], [-4.64, 0.52, 38.47], [-7.14, 2.73, 38.48], [-0.36, 4.1, 38.01], [-7.43, 10.41, 38.02], [-8.06, 7.26, 37.93], [0.26, 7.24, 37.93], [-2.19, 9.07, 37.38], [-5.6, 5.45, 37.38], [0.09, 1.62, 37.17], [-7.99, 0.22, 36.94], [-3.78, 3.03, 36.95], [-8.05, 4.7, 36.86], [0.25, 9.81, 36.86], [-3.9, 7.25, 36.57], [-9.62, 2.69, 36.4], [-2.15, 0.56, 36.4], [2.68, 8.91, 35.83], [1.46, 5.59, 35.83], [-1.7, 6.04, 35.67], [-6.1, 8.46, 35.67], [-6.53, 3.05, 35.37], [-5.25, 0.19, 35.36], [-11.22, 0.19, 34.95], [-0.55, 3.05, 34.95], [-0.14, 8.46, 34.63], [-7.66, 6.04, 34.63], [-4.51, 5.6, 34.46], [-3.29, 8.91, 34.46], [-8.14, 0.6, 33.92], [-3.63, 2.65, 33.93], [2.08, 7.25, 33.73], [-9.73, 3.12, 33.44], [-2.04, 0.12, 33.44], [-5.71, 9.82, 33.43], [-2.09, 4.69, 33.44], [-5.88, 1.63, 33.14], [0.34, 5.46, 33.0], [-8.15, 9.03, 33.02], [-5.65, 7.26, 32.36], [-2.11, 7.3, 32.33], [-1.45, 10.41, 32.19], [-6.3, 4.1, 32.24], [-1.08, 2.67, 32.0], [-10.64, 0.53, 31.94], [-8.71, 6.1, 31.59], [0.84, 8.24, 31.48], [-4.25, 9.82, 31.11], [-3.56, 4.78, 31.18], [-4.05, 1.62, 30.99], [-7.64, 1.62, 30.95], [-10.19, 3.4, 30.57], [2.45, 10.87, 30.77], [-3.95, 7.34, 30.28], [-0.11, 5.8, 29.96], [-7.61, 8.54, 30.31], [0.05, 10.43, 29.8], [-7.71, 4.23, 29.98], [-0.0, 1.5, 29.86], [-1.76, 8.57, 29.45], [-6.12, 6.21, 29.26], [-5.32, 3.22, 28.97], [-6.42, 0.13, 28.84], [-9.96, 0.15, 28.74], [-1.98, 3.19, 29.06], [1.02, 8.42, 28.28], [-9.4, 5.77, 28.51], [-2.79, 5.92, 28.41], [-4.38, 8.67, 27.99], [-8.17, 2.77, 27.87], [-1.88, 0.4, 28.19], [-7.85, 8.75, 27.69], [0.61, 2.93, 27.8]], "relaxed_positions_A": [[-5.97, 3.97, 7.41], [-3.98, 11.18, 8.18], [-5.98, 2.9, 8.85], [-7.96, 2.58, 8.77], [-5.97, 1.14, 9.96], [-5.98, 4.09, 10.25], [-7.97, 2.82, 11.59], [-5.97, 0.05, 11.54], [-3.98, 11.25, 11.57], [-5.97, 4.22, 12.95], [-5.97, 1.41, 12.95], [-7.96, 0.0, 14.36], [-5.97, 2.82, 14.36], [-7.96, 2.82, 14.36], [-5.97, 1.41, 15.77], [-5.97, 4.22, 15.77], [-7.96, 2.82, 17.18], [-5.97, 0.0, 17.18], [-7.96, 0.0, 17.18], [-5.97, 4.22, 18.58], [-5.97, 1.41, 18.58], [-7.96, 0.0, 19.99], [-5.97, 2.82, 19.99], [-7.96, 2.82, 19.99], [-5.97, 1.43, 21.46], [-5.96, 4.23, 21.43], [-7.93, 2.81, 22.76], [-1.98, 11.25, 22.81], [-3.97, 11.28, 22.82], [-6.0, 4.2, 24.26], [-5.97, 1.33, 24.35], [-4.0, 11.24, 25.55], [-5.91, 2.81, 25.58], [-7.96, 2.71, 25.65], [-6.22, 3.92, 27.21], [-5.97, 9.61, 7.41], [-7.97, 5.55, 8.18], [-5.98, 8.53, 8.85], [-7.96, 8.21, 8.77], [-5.97, 6.77, 9.96], [-5.98, 9.72, 10.25], [-7.97, 8.45, 11.59], [-5.97, 5.68, 11.54], [-7.96, 5.62, 11.57], [-5.97, 9.86, 12.95], [-5.97, 7.04, 12.95], [-7.96, 5.63, 14.36], [-5.97, 8.45, 14.36], [-7.96, 8.45, 14.36], [-5.97, 7.04, 15.77], [-5.97, 9.86, 15.77], [-7.96, 8.45, 17.18], [-5.97, 5.63, 17.18], [-7.96, 5.63, 17.18], [-5.97, 9.86, 18.58], [-5.97, 7.04, 18.58], [-7.96, 5.63, 19.99], [-5.97, 8.45, 19.99], [-7.96, 8.45, 19.99], [-5.96, 7.06, 21.45], [-5.97, 9.86, 21.4], [-7.97, 8.46, 22.76], [-5.97, 5.62, 22.76], [-7.96, 5.68, 22.82], [-5.94, 9.93, 24.2], [-5.94, 6.97, 24.31], [-7.88, 5.61, 25.54], [-5.93, 8.47, 25.46], [-7.96, 8.52, 25.47], [-5.94, 9.93, 27.07], [-1.99, 3.97, 7.41], [-0.0, 11.18, 8.18], [-2.0, 2.9, 8.85], [-3.98, 2.58, 8.77], [-1.99, 1.14, 9.96], [-1.99, 4.09, 10.25], [-3.98, 2.82, 11.59], [-1.99, 0.05, 11.54], [-0.0, 11.25, 11.57], [-1.99, 4.22, 12.95], [-1.99, 1.41, 12.95], [-3.98, 0.0, 14.36], [-1.99, 2.82, 14.36], [-3.98, 2.82, 14.36], [-1.99, 1.41, 15.77], [-1.99, 4.22, 15.77], [-3.98, 2.82, 17.18], [-1.99, 0.0, 17.18], [-3.98, 0.0, 17.18], [-1.99, 4.22, 18.58], [-1.99, 1.41, 18.58], [-3.98, 0.0, 19.99], [-1.99, 2.82, 19.99], [-3.98, 2.82, 19.99], [-2.01, 1.46, 21.46], [-1.99, 4.25, 21.46], [-3.95, 2.82, 22.82], [-2.0, 0.01, 22.8], [-3.99, 0.04, 22.86], [-2.02, 4.27, 24.33], [-1.97, 1.41, 24.4], [-0.02, 11.26, 25.71], [-1.99, 2.83, 25.72], [-4.01, 2.77, 25.73], [-2.21, 4.26, 27.19], [-1.99, 9.61, 7.41], [-3.98, 5.55, 8.18], [-2.0, 8.53, 8.85], [-3.98, 8.21, 8.77], [-1.99, 6.77, 9.96], [-1.99, 9.72, 10.25], [-3.98, 8.45, 11.59], [-1.99, 5.68, 11.54], [-3.98, 5.62, 11.57], [-1.99, 9.86, 12.95], [-1.99, 7.04, 12.95], [-3.98, 5.63, 14.36], [-1.99, 8.45, 14.36], [-3.98, 8.45, 14.36], [-1.99, 7.04, 15.77], [-1.99, 9.86, 15.77], [-3.98, 8.45, 17.18], [-1.99, 5.63, 17.18], [-3.98, 5.63, 17.18], [-1.99, 9.86, 18.58], [-1.99, 7.04, 18.58], [-3.98, 5.63, 19.99], [-1.99, 8.45, 19.99], [-3.98, 8.45, 19.99], [-2.0, 7.08, 21.49], [-1.98, 9.85, 21.46], [-3.93, 8.45, 22.82], [-1.98, 5.61, 22.84], [-3.98, 5.65, 22.87], [-1.97, 9.87, 24.39], [-1.96, 7.04, 24.5], [-4.06, 5.58, 25.57], [-1.95, 8.47, 25.76], [-3.98, 8.48, 25.73], [-2.3, 9.72, 27.44], [-9.95, 3.97, 7.41], [-7.97, 11.18, 8.18], [-9.96, 2.9, 8.85], [-0.0, 2.58, 8.77], [-9.95, 1.14, 9.96], [-9.96, 4.09, 10.25], [-0.0, 2.82, 11.59], [-9.96, 0.05, 11.54], [-7.96, 11.25, 11.57], [-9.96, 4.22, 12.95], [-9.96, 1.41, 12.95], [0.0, 0.0, 14.36], [-9.96, 2.82, 14.36], [0.0, 2.82, 14.36], [-9.96, 1.41, 15.77], [-9.96, 4.22, 15.77], [0.0, 2.82, 17.18], [-9.96, 0.0, 17.18], [0.0, 0.0, 17.18], [-9.96, 4.22, 18.58], [-9.96, 1.41, 18.58], [0.0, 0.0, 19.99], [-9.96, 2.82, 19.99], [0.0, 2.82, 19.99], [-9.95, 1.45, 21.42], [-9.96, 4.25, 21.4], [-0.04, 2.83, 22.8], [-5.96, 11.25, 22.73], [-0.0, 0.02, 22.8], [-9.92, 4.3, 24.19], [-9.98, 1.39, 24.22], [-11.86, 0.01, 25.4], [-9.9, 2.84, 25.42], [0.04, 3.0, 25.66], [-9.73, 4.26, 26.97], [1.99, 9.61, 7.41], [-0.0, 5.55, 8.18], [1.98, 8.53, 8.85], [-0.0, 8.21, 8.77], [1.99, 6.77, 9.96], [1.99, 9.72, 10.25], [-0.0, 8.45, 11.59], [1.99, 5.68, 11.54], [-0.0, 5.62, 11.57], [1.99, 9.86, 12.95], [1.99, 7.04, 12.95], [0.0, 5.63, 14.36], [1.99, 8.45, 14.36], [0.0, 8.45, 14.36], [1.99, 7.04, 15.77], [1.99, 9.86, 15.77], [0.0, 8.45, 17.18], [1.99, 5.63, 17.18], [0.0, 5.63, 17.18], [1.99, 9.86, 18.58], [1.99, 7.04, 18.58], [0.0, 5.63, 19.99], [1.99, 8.45, 19.99], [0.0, 8.45, 19.99], [1.98, 7.09, 21.44], [1.98, 9.88, 21.43], [-0.03, 8.46, 22.81], [1.99, 5.63, 22.75], [-0.0, 5.66, 22.86], [1.91, 9.93, 24.27], [1.95, 7.0, 24.31], [0.01, 5.67, 25.7], [1.98, 8.43, 25.52], [0.02, 8.52, 25.93], [2.2, 9.85, 27.06], [-0.23, 5.9, 40.64], [-7.66, 8.48, 40.64], [-5.93, 1.56, 40.59], [-1.98, 8.39, 40.23], [-5.89, 5.99, 40.23], [-1.89, 3.98, 40.41], [-6.0, 10.4, 40.4], [2.03, 7.19, 40.09], [-3.54, 10.98, 39.84], [-4.34, 3.41, 39.85], [-1.72, 1.48, 39.22], [-10.15, 1.64, 39.22], [-9.6, 4.78, 39.04], [1.71, 9.6, 39.04], [-5.04, 8.34, 38.84], [-2.84, 6.04, 38.84], [-4.68, 0.46, 38.53], [-7.19, 2.67, 38.54], [-0.41, 4.04, 38.07], [-7.48, 10.35, 38.08], [-8.1, 7.2, 37.99], [0.21, 7.18, 37.99], [-2.24, 9.01, 37.44], [-5.65, 5.38, 37.44], [0.04, 1.56, 37.23], [-8.03, 0.16, 37.0], [-3.82, 2.97, 37.01], [-8.09, 4.64, 36.92], [0.21, 9.74, 36.92], [-3.94, 7.19, 36.62], [-9.67, 2.63, 36.46], [-2.2, 0.5, 36.46], [2.64, 8.85, 35.89], [1.42, 5.53, 35.89], [-1.74, 5.98, 35.73], [-6.15, 8.4, 35.73], [-6.58, 2.99, 35.43], [-5.29, 0.13, 35.42], [-11.26, 0.13, 35.01], [-0.59, 2.99, 35.01], [-0.19, 8.4, 34.69], [-7.7, 5.98, 34.68], [-4.55, 5.54, 34.52], [-3.34, 8.85, 34.52], [-8.18, 0.54, 33.98], [-3.68, 2.59, 33.99], [2.03, 7.19, 33.79], [-9.77, 3.06, 33.5], [-2.08, 0.06, 33.5], [-5.75, 9.76, 33.49], [-2.13, 4.63, 33.49], [-5.93, 1.56, 33.2], [0.31, 5.39, 33.01], [-8.19, 8.97, 33.07], [-5.69, 7.19, 32.4], [-2.15, 7.21, 32.34], [-1.55, 10.34, 32.27], [-6.32, 4.04, 32.27], [-1.08, 2.63, 32.09], [-10.71, 0.49, 32.03], [-8.76, 6.09, 31.59], [0.81, 8.23, 31.57], [-4.31, 9.73, 31.17], [-3.61, 4.69, 31.26], [-4.17, 1.55, 31.04], [-7.69, 1.55, 31.03], [-10.21, 3.35, 30.59], [2.38, 10.94, 30.79], [-3.93, 7.24, 30.31], [-0.1, 5.76, 30.05], [-7.77, 8.56, 30.34], [-0.03, 10.33, 29.95], [-7.74, 4.17, 30.02], [0.01, 1.52, 29.96], [-1.73, 8.5, 29.38], [-6.15, 6.22, 29.38], [-5.4, 3.16, 28.99], [-6.48, 0.06, 28.86], [-10.03, 0.11, 28.76], [-2.06, 3.1, 29.14], [1.23, 8.4, 28.51], [-9.4, 5.67, 28.5], [-2.76, 5.86, 28.45], [-4.36, 8.6, 27.97], [-8.18, 2.73, 27.9], [-1.44, 0.32, 28.12], [-7.76, 8.74, 27.65], [0.5, 2.89, 27.79]], "largest_force_eV_per_A": 0.075}, "notes_on_the_results": {"warnings": ["KTaO₃'s bare levels, and so the dipole, are those of its partly filled plane, and may be far from a real surface's. So may the line-up, where the crystals hardly bond.", "The Fermi level has reached r²SCAN's own conduction band, whose carriers hold it back, so the barriers are less sure. The edges are read just behind the relaxed atoms.", "A negative barrier's size isn't reliable, since the edges were corrected after the charge had settled, and the k-mesh misses the band's extremum. It means that there is little or no barrier, and that the other is about the gap.", "The joined cell has rearranged, moving an atom of Zr in Zr₉S₂ by 2.5 Å, and another search could end elsewhere."]}, "run_times": ["structure search with the learned potential PET-MAD and D3 (298 atoms): 1,081 s on 16 vCPUs (Intel Xeon).", "r²SCAN+rVV10 potentials and edges of a bulk crystal in our DFT code (5 atoms): 4 s on 16 vCPUs (AMD EPYC).", "HSE06 band edges of a bulk crystal in our DFT code (5 atoms): 6 s on 16 vCPUs (AMD EPYC).", "r²SCAN+rVV10 relaxation of a slab in our DFT code, 7 runs (88 to 298 atoms): 171 to 2,399 s each on 16 vCPUs (AMD EPYC, Intel Xeon).", "r²SCAN+rVV10 single point of a slab in our DFT code, 7 runs (88 to 298 atoms): 36 to 414 s each on 16 vCPUs (AMD EPYC, Intel Xeon)."]}